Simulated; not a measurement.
{"formula": "Ba3TiIr2O9", "space_group": "P6_3/mmc", "property": "plasma frequency and Fermi velocity", "method": {"name": "r²SCAN", "program": "The DFT code and BoltzTraP2 26.3.1", "known_error": "In our tests on 28 metals, its plasma frequencies missed the measured ones by 13% in the median and were mostly too high, most of all in the magnets Fe and FeSn, at 1.7 and 2.6 times the measured."}, "notes": ["BoltzTraP2 interpolated the bands from 2000 irreducible k-points. The sums over the Fermi surface are at 300 K, without spin–orbit coupling. The plasma frequency is Drude's, unscreened. All electrons are taken to have one mean free path λ, which isn't calculated. Correlations that make electrons heavier are left out.", "These are the figures of the magnetic order that is given, and can change much with that order.", "The remaining notes are on the crystal's structure and ground state.", "Without a U, r²SCAN can turn an insulating oxide or halide with moments into a metal.", "The magnetic orders were compared without spin–orbit coupling, which is strong on Ir, and can change which is lowest.", "r²SCAN can give a metal moments that are too large, or that the real one lacks, and can choose the wrong order."], "caution": "The crystal's structure or ground state is in some doubt; see the notes after the results.", "structure": {"cell": {"a": 5.711, "c": 14.235}, "sites": [["Ba", "2b", 0, 0, 0.25], ["Ba", "4f", "1/3", "2/3", 0.0892], ["Ti", "2a", 0, 0, 0], ["Ir", "4f", "1/3", "2/3", 0.6569], ["O", "6h", 0.5125, 0.025, 0.25], ["O", "12k", 0.1642, 0.3284, 0.5785]], "relaxed_in": "r²SCAN", "starting_structure": "a guess, made by putting other elements into another crystal's structure, and relaxing or resizing it with learned potentials"}, "values": {"plasma_frequency_eV": 1.06, "rms_fermi_velocity_1e5_m_per_s": 1.49, "resistivity_times_mean_free_path_1e-16_ohm_m2": 74.2, "lowest_plasma_frequency_eV": 0.74, "highest_plasma_frequency_eV": 1.5, "resistivity_times_mean_free_path_along_best_axis_1e-16_ohm_m2": 37.7, "resistivity_times_mean_free_path_along_worst_axis_1e-16_ohm_m2": 144, "spin_polarisation_of_current_percent": -100}, "ground_state": {"method": "r²SCAN", "program": "dft", "energy_above_hull_meV_per_atom": 0, "magnetic_order": "ferromagnetic"}, "notes_on_the_results": {"notes": ["The plasma frequency is 0.74 eV in the ab plane and 1.50 along c, with a root mean square of 1.06.", "The resistivity times λ is 144 × 10⁻¹⁶ Ω m² in the ab plane and 37.7 along c, with a harmonic mean of 74.2.", "The mean plasma frequency is 0.04 eV for the majority spin and 1.06 eV for the minority spin, which add in squares. In these sums the two spins have 0.00 and 0.26 states per eV and atom. With one relaxation time, the current's spin polarisation is 100%, in favour of the minority spin.", "The remaining notes are on the crystal's structure and ground state.", "The Ir ions lie on a symmetry axis and, by a rough count from the net moment, may have their d level partly filled, and no run started from a Jahn–Teller distortion that alternates from ion to ion. So r²SCAN could have missed a gap that needs such a distortion, or an order of the orbitals or charges.", "The ground state's Fermi level lies about 0.5 eV below a gap of about 1.6 eV, with 4 holes between them for every 30 atoms.", "Spin–orbit coupling takes the ground state's largest spin moment from 0.48 to 0.29 μB."]}, "run_times": {"this_property": ["r²SCAN single point with band energies, 16 runs (30 atoms, 324 k-points, spin-polarised): from 38 s (bands at 30 k-points) to 2.5 min (bands at 320 k-points) on 16 vCPUs (AMD EPYC), summing to 28 min.", "BoltzTraP2, band interpolation and Boltzmann transport, 6 runs (30 atoms): from 3 s (15 bands, 30 irreducible k-points) to 46 s (15 bands, 2,000 irreducible k-points) on 4 vCPUs (AMD EPYC), summing to 71 s.", "Together these used 7.5 vCPU-hours."]}}